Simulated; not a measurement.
{"capacitor": "A film of polar (Pca2₁) Hf₀.₅Zr₀.₅O₂ (001), 8 cation planes thick, at the polar bulk's lattice, between ZrN(001) electrodes, polarised upwards, with one O moved from the film's outermost layer into the electrode at the bottom face", "model": "It's a periodic stack at 0 K, which starts as one domain with abrupt, coherent interfaces, though the search may move their outermost anions. One slab of the electrode joins the film's top to the next image's bottom, which shorts the capacitor. The cell's area is 52.8 Å², each plane has 4 of the film's cations, and the electrodes are strained onto it. The alloy is one ordered arrangement, with the same composition in every layer, so its gap can differ from a random alloy's. Unless a change is named, the film starts stoichiometric, with each face ending in half of a plane of O, one for each outermost cation. Polarisation is counted from the cubic fluorite's, with every O kept between its two planes of cations.", "method": "Plane-wave PAW DFT in VASP 6.6.1 at 520 eV, with 4 irreducible k-points, Gaussian smearing of 0.15 eV and no spin. For each face the learned potential PET-MAD proposed structures, from a basin-hopping search of the registry and the outermost atoms' places, at one orientation of the electrode. Where it found several low ones, they were ranked by three DFT steps each, in a film of 6 cation planes whose middle was held as in the bulk. The whole stack's atoms and its third cell vector were then relaxed in r²SCAN+rVV10, with PET-MAD proposing the steps. Every other method is a single point on that structure. In that relaxed stack PET-MAD tried 12 anions to take, 24 places for the atom and 88 starts in which it takes the site of one of the electrode's own non-metal atoms, which goes to the face. After three DFT steps its best starts had 2.55 eV, 2.61 eV and 0.00 eV over the one that was relaxed in r²SCAN+rVV10, as a neutral cell. The defect repeats every 53 Å² (1.9×10¹⁴ cm⁻²), with its nearest image 7.3 Å away. A defect can trade electrons with the electrodes, and a charged one is then a sheet of charge, which can cost more than a dilute one would. No atom enters or leaves the cell. Where atoms took each other's sites, the defect is given where it ended. The emptied site is carried with the cation planes beside it. The bands' shifts are those of the electrostatic potential at the cations. A barrier is the distance from the Fermi level to the film's band edge, extrapolated to its outermost cations along the straight line of the electrostatic potential at its middle's atoms, whose slope is the field. In a polar (001) fluorite that line is fitted with a tail from each face, which falls to 31% a plane, so its field is the one that the middle would have without the faces' distortions. r²SCAN+rVV10's edges are those of a crystal that repeats the film's middle, on a Γ-centred mesh and without spin–orbit coupling. A layer's offset is null where it lacks a fifth or more of the bulk's anions. The outermost layer has the O on both sides of the outermost cations.", "known_errors": "Against measurements of which electrode takes more oxygen from Hf₀.₅Zr₀.₅O₂, three of four pairs are in the right order, which just misses our mark. TiN rightly comes before RuO₂, Mo and Pt, but W wrongly comes after Pt, by 0.3 eV (9%). Faces of nearly the same energy can have very different barriers, and the search can miss a lower one. Between HfO₂, Hf₀.₅Zr₀.₅O₂ and ZrO₂ on one electrode, beyond the usual shift between those films, 30% of the barriers differed by over 0.25 eV (14% of their mean), and the worst by 2.5 eV, which can reverse the change on switching. So such a difference may come from the face that was found, and not from the film or electrode.", "numerical_checks": "The relaxation took 5 DFT points, and left a largest force of 0.025 eV/Å. A single point with spin ended with no moment over 0.05 µB.", "doubts": ["Some of these results are doubtful; see the notes after them."], "the_film's_bulk": {"lattice": "stress-free", "atoms_in_its_cell": 12, "that_cell's_r²SCAN+rVV10_edges_A": [5.245, 5.035, 5.057], "angles_deg": [90.0, 90.0, 90.0], "gaps_eV": {"r²SCAN+rVV10": 4.59, "PBEsol": 4.03, "LDA": 3.97, "RPBE": 4.14, "TASK": 5.33, "HSE06": 5.75}, "the_polar_phase's_r²SCAN+rVV10_polarisation_across_the_film_uC_per_cm2": 54.7, "its_PBEsol_optical_permittivity": 5.22}, "the_electrodes": {"crystal": "rock-salt ZrN", "face": "ZrN(001)", "r²SCAN+rVV10_bulk_a_b_c_A": [4.577, 4.577, 4.577], "principal_strains_to_fit_the_film_percent": [2.5, -1.6], "atomic_planes": 5, "atoms_in_its_first_plane": {"Zr": 5, "N": 5}}, "an_exchange_of_atoms": "The moved O has taken the site of one of the electrode's N, which ended 0.2 Å from the emptied site, at a height of 1.0 Å. So the energy is that of this exchange, which can be several eV under that of a vacancy and an interstitial.", "energy_to_make_it_eV": {"r²SCAN+rVV10": 0.85, "PBEsol": 1.0, "LDA": 1.07, "RPBE": 0.58, "the_methods_agree_in_sign": "yes", "PBEsol_on_a_finer_k-mesh": 1.02}, "without_the_defect": {"outcome": "It stays polar, with 99% of the bulk's polarisation across its middle.", "r²SCAN+rVV10_barriers_at_the_bottom_and_top_eV": {"for_electrons": [1.14, 1.14], "for_holes": [3.47, 3.47]}, "r²SCAN+rVV10_upward_field_MV_per_cm": 0.0}, "r²SCAN+rVV10_surroundings": {"the_emptied_site": {"height_above_the_bottom_cation_plane_A": 1.06, "its_nearest_atoms_before_A": "Hf 2.01; Hf 2.28; Zr 2.44; O 2.46; O 2.61; Zr 2.64; O 2.67; O 2.73", "and_after_A": "N 0.21; Zr 2.00; Hf 2.01; Hf 2.37; Zr 2.42; O 2.49; O 2.62; O 2.71"}, "the_moved_or_added_atom": {"height_above_the_bottom_cation_plane_A": -5.54, "its_nearest_atoms_A": "Zr 2.33; Zr 2.34; Zr 2.39; Zr 2.43; Zr 2.43; Zr 2.44", "Bader_charge_e": -1.51, "depth_past_the_electrode's_first_plane_of_metal_A": 2.28}, "electrons_that_the_electrode's_own_atoms_gain_at_the_bottom_and_top_by_Bader": [-0.5, 0.09], "cation_planes_from_the_bottom": {"height_A": [0.0, 2.58, 5.12, 7.65, 10.18, 12.71, 15.25, 17.78], "cations'_offset_above_their_layer's_anions_A": [null, 0.39, 0.28, 0.28, 0.28, 0.28, 0.28, null], "that_offset_in_the_bulk_A": [0.29, 0.29, 0.29, 0.29, 0.29, 0.29, 0.29, 0.29], "states_at_the_Fermi_level_per_eV_and_cation": [0.016, 0.00087, 8.7e-05, 1.8e-05, 8.8e-05, 0.0011, 0.015, 0.1], "cations'_mean_Bader_charge_e": [2.57, 2.65, 2.67, 2.67, 2.67, 2.67, 2.66, 2.38], "that_offset_without_the_defect_A": [null, 0.35, 0.28, 0.29, 0.29, 0.28, 0.28, null], "the_defect's_shift_of_the_bands_against_the_Fermi_level_eV": [0.35, 0.04, 0.03, 0.05, 0.04, 0.02, 0.0, -0.01]}}, "r²SCAN+rVV10_structure": {"formula": "O64Zr41Hf16N25", "cell_A": [[5.247, 5.035, 0.0], [-5.244, 5.035, 0.0], [-0.039, 0.342, 32.82]], "only_these_atoms_are_printed": "those within 4.5 Å of the defect", "the_emptied_site_x_y_z_A": [1.26, 1.36, 1.06], "atoms_x_y_z_A": "Zr -1.39 6.68 -7.97; N 0.69 7.68 -7.93; N -3.47 5.67 -7.92; N 2.81 3.65 -7.91; Zr -0.34 9.70 -7.91; Zr 1.77 5.68 -7.88; Zr -2.45 3.65 -7.88; Zr 0.70 2.65 -7.87; N -0.34 4.68 -7.87; Zr -3.59 5.67 -5.63; Zr 0.83 7.70 -5.63; Zr -0.35 4.59 -5.61; Zr 2.80 3.73 -5.61; N -0.35 9.67 -5.59; N 1.74 5.66 -5.57; N -2.43 3.69 -5.56; N 0.72 2.67 -5.55; O -1.39 6.68 -5.54; N 0.69 7.68 -3.39; N -3.47 5.70 -3.37; N -0.37 4.71 -3.34; N 2.83 3.63 -3.33; Zr 1.78 5.69 -3.31; Zr -0.33 9.69 -3.29; Zr 0.69 2.65 -3.28; Zr -2.43 3.68 -3.26; Zr -1.40 6.68 -3.15; O -0.16 9.49 -1.26; O 0.69 3.08 -1.16; O -2.16 3.64 -1.16; O -1.49 6.44 -1.09; Hf -0.30 4.81 -0.35; Zr 2.04 7.31 -0.09; Zr 2.34 2.62 -0.06; Hf 5.10 5.07 0.50; O 3.41 6.21 0.85; O 0.30 6.42 0.91; N -3.81 6.29 1.03; O 1.32 3.98 1.23; O -1.39 8.60 1.27; O 1.26 8.73 1.29; O -1.24 4.02 1.31; Hf 0.03 2.75 2.54; Zr -2.75 4.99 2.58; Hf -0.04 7.54 2.60; Zr 2.59 4.96 2.60; O -0.80 0.91 3.16; O -1.03 5.98 3.37; O 1.66 1.63 3.50; O 1.04 9.02 3.80; O 1.01 4.04 3.81; O -1.55 3.53 3.82; O 3.65 3.63 3.83; Zr 2.27 2.63 5.16"}, "notes_on_the_results": {"doubts": ["An atom of N ended 0.2 Å from the emptied site, so the vacancy has changed its form.", "Atoms near the defect ended up to 6.8 Å from their sites, so the energy includes their moving, and it may be spread over several sites.", "At one face or both, the electrode's atoms moved by a median of up to 0.4 Å against the film, so the energy includes its sliding or rearranging."]}, "run_times": ["r²SCAN+rVV10 relaxation of the film's bulk crystal in VASP (12 atoms): 974 s on 32 vCPUs (AMD EPYC).", "r²SCAN+rVV10, PBEsol, LDA, RPBE, TASK band edges of the film's bulk crystal in VASP (12 atoms): 110 s on 32 vCPUs (AMD EPYC).", "HSE06 band edges of the film's bulk crystal in VASP (12 atoms): 2,856 s on 32 vCPUs (AMD EPYC).", "r²SCAN+rVV10 Berry phases and PBEsol optical permittivity of the film's bulk crystal in VASP (12 atoms): 1,084 s on 32 vCPUs (AMD EPYC).", "r²SCAN+rVV10 relaxation of an electrode's bulk crystal in VASP (8 atoms): 993 s on 16 vCPUs (AMD EPYC).", "search for an interface's structure with the learned potential PET-MAD, 2 runs (98 atoms): 431 to 544 s each on 32 vCPUs (AMD EPYC, Intel Xeon).", "first relaxation of a capacitor with the learned potential PET-MAD, 8 runs (122 to 146 atoms): 14 to 28 s each on 8 vCPUs (AMD EPYC, Intel Xeon).", "r²SCAN+rVV10 relaxation of a capacitor in VASP, with steps from PET-MAD, 13 runs (122 to 146 atoms): 1,332 to 11,918 s each on 32 vCPUs (AMD EPYC, Intel Xeon).", "search for a defect's site with the learned potential PET-MAD, 2 runs (146 atoms): 331 to 369 s each on 32 vCPUs (AMD EPYC, Intel Xeon).", "r²SCAN+rVV10 single point of a capacitor in VASP, with Bader charges by critic2, 2 runs (146 atoms): 1,251 to 1,662 s each on 32 vCPUs (Intel Xeon).", "PBEsol, LDA, RPBE single points of a capacitor in VASP, 2 runs (146 atoms): 1,818 to 1,830 s each on 32 vCPUs (AMD EPYC, Intel Xeon).", "PBEsol single point of a capacitor in VASP, 2 runs (146 atoms): 763 to 1,360 s each on 32 vCPUs (Intel Xeon).", "r²SCAN+rVV10 single point of a capacitor with spin in VASP (146 atoms): 11,399 s on 32 vCPUs (Intel Xeon).", "r²SCAN+rVV10 single point of a capacitor with spin in VASP, with no result: 19,628 s on 32 vCPUs (AMD EPYC).", "TASK single point of a capacitor in VASP (146 atoms): 1,342 s on 32 vCPUs (Intel Xeon).", "r²SCAN+rVV10 band edges and Berry phase of a crystal that repeats the film's middle in VASP (12 atoms): 89 s on 32 vCPUs (AMD EPYC)."]}